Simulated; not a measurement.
{"property": "local vibrational modes of a defect", "host": "cubic BN", "formula": "BN", "defect": "an interstitial N", "symbol": "N_i", "charge": "-1", "space_group_of_the_host": "F-43m", "series": ["Local modes of an interstitial atom in cubic BN", "Local modes of N_i in cubic BN, by charge", "Local modes of N_i(-1) across hosts"], "method": "Every value is calculated by DFT, and not measured, in the plane-wave PAW program VASP 6.6.1, and is in the meta-GGA r²SCAN unless it's under another method's name. The cell has 96 sites, on the lattice of r²SCAN in our DFT code, with one mean-value k-point, a cutoff of 500 eV and the PAW files B_GW and N_GW_new. Its charge has a uniform background, and its forces no correction for that. Each run began with a rough one in PBEsol, from neutral atoms, whose mismatch in charge can set off a BRMIX warning there. The form and spin that it starts from were the lowest at this charge in HSE06, in a search of many sites, shapes and spins in our DFT code, in which this charge is stable for some Fermi levels. That leaves out states whose carrier spreads into the host's bands. Such a search misses a lower form in about 4% of cases. r²SCAN relaxed that start, and moved the light atom (N#1) by ±0.02 Å along three axes. The other force constants began as the perfect supercell's in r²SCAN, with guessed springs for new bonds. Those that a local mode needs were then calculated, by further moves along it, until at least 95% of it lay along calculated moves. That analysis is by our own code. To compare methods, the screened hybrid HSE06 and the GGAs PBEsol and RPBE were each set to relax the defect in that cell, and to move it there along the highest of those modes, up to three (only the highest of a degenerate set), allowing for a small change in their shape. All keep that one lattice. Each method's own would change its values. There is no dispersion term, spin–orbit coupling, temperature or zero-point expansion of the lattice.", "lab_check": "For modes of heavier atoms, r²SCAN passed a check against 45 measured lines in semiconductors, with none in an oxide. It found no mode for one. Its harmonic values of the rest were 2.0% off on average and 9% at worst, and its changes between defects in one host were 8% off, with the right sign in 269 of the 270 that were over 3%. HSE06 was about 2% off, and PBEsol and RPBE 3 to 4% too low. Over both H and heavier atoms, 45 isotope shifts were 4.6% off. Most of the measured lines were read in abstracts, reviews and tables, and no mode in a gap of the host's bands was among them.", "known_error": "In 95 defects in oxides, nitrides and other crystals with wide gaps, a cell of about twice this size changed local modes by 0.5% on average and 2.6% at most, but for one that relaxed otherwise. A 2×2×2 k-mesh changed those of about 120 defects by 0.2% on average and 3% at most. Harder PAW files at 950 eV changed 115 defects' modes by 0.5% on average and 7% at most. Moving every atom changed three defects' by at most 0.2%. A mode near a band's edge can count as local in one cell and not in another, and one can be missed if it's weakly localised, above all in a gap, or if it lies mostly on a displaced neighbour. Under 1,000 cm⁻¹ HSE06's values, which come from its forces, are now and then rough. ", "definitions": "A local mode here lies outside the perfect crystal's phonon bands (over 1% above their top, or in a gap and 2.5% clear of them), and has at least 30% of its kinetic energy on the light atoms and their neighbours. The defect's other atoms may have modes of their own, which are given apart, and only where they were calculated and lie over 2% above the bands. The point group is that of the atoms within about 3 Å of the defect, to 0.05 Å. Modes that it makes degenerate are given as one, at their mean, since the cell's shape and its k-points can split them, and can lower the point group too. Wavenumbers are harmonic unless they're called anharmonic, and are for each element's commonest isotope. Whether a mode shows in infrared absorption or Raman scattering isn't calculated. A light atom's force constants and own wavenumbers are with every other atom held, along its three principal axes, and aren't lines of a spectrum. Its quartiles are those of the wavenumbers among which its kinetic energy along that axis is shared once all atoms move. Inside the host's bands these are rough, since they rest mostly on the perfect crystal's force constants, and are no sharp lines. A small v is a vacancy.", "structure_in_r²SCAN": {"shape": "One N lies 0.65 Å from a 4-fold site of N, with 1 N at 1.31 Å and 2 B at 1.39 Å. Of the host's other atoms, these have drawn apart: B–N from 1.56 to 2.22 Å and B–N from 1.56 to 2.19 Å.", "point_group": "D2d", "atoms_Å": {"N#1": "0.000 0.000 0.000", "N#2": "0.002 -1.309 0.041", "B#3": "0.930 0.468 -0.916", "B#4": "-0.919 0.463 0.936"}, "largest_force_left_eV/Å": 0.004}, "electrons_in_r²SCAN": {"net_spin_μB": 0, "least_gap_within_one_spin_at_the_k_point_eV": 2.94, "energies_of_other_net_spins_above_it_unrelaxed_eV": {"2 μB": 3.4}}, "top_of_the_host's_phonon_bands_in_r²SCAN": "1312 cm⁻¹, from the force constants of a perfect cell of 216 sites. Those lack the long-range field of the longest longitudinal optical waves, which may lie higher, or in a gap. Without that field a gap among the optical bands can also close, and a mode in it then isn't listed.", "local_modes": [{"r²SCAN_wavenumber_cm⁻¹": 1668, "degeneracy": 1, "lies": "27% above the host's phonon bands", "motion": "It mainly stretches N#2–N#1.", "shares_of_its_kinetic_energy": {"N#1": 0.48, "N#2": 0.48}, "moves_for_a_longest_of_1": {"N#1": "0.05 1.00 -0.06", "N#2": "0.03 -1.00 0.04", "B#3": "-0.14 -0.05 0.13", "B#4": "0.07 -0.01 -0.08"}, "changes_of_bonds_with_those_moves": {"N#1–N#2": 2.0, "N#1–B#3": -0.6, "N#1–B#4": -0.36}, "direction_of_N#1's_move": "4° from a ⟨100⟩ direction", "isotopes_in_r²SCAN": [{"change": "¹⁵N in place of ¹⁴N at N#1", "wavenumber_cm⁻¹": 1642, "shift_cm⁻¹": -26.4}, {"change": "¹⁵N in place of ¹⁴N at N#2", "wavenumber_cm⁻¹": 1642, "shift_cm⁻¹": -26.4}], "by_method_cm⁻¹": {"r²SCAN": 1668, "HSE06": 1701, "PBEsol": 1649, "RPBE": 1647, "r²SCAN with harder PAW files at 950 eV": 1677}, "methods'_range_as_%_of_their_mean": 3.3}, {"r²SCAN_wavenumber_cm⁻¹": 1520, "degeneracy": "unclear, as this cell splits it from a partner, or mixes it with another mode, or its partner was missed", "lies": "16% above the host's phonon bands", "shares_of_its_kinetic_energy": {"N#1": 0.52, "B#3": 0.22, "B#4": 0.21}, "moves_for_a_longest_of_1": {"N#1": "0.71 -0.06 -0.71", "N#2": "0.03 0.07 -0.05", "B#3": "-0.50 -0.22 0.49", "B#4": "-0.48 0.22 0.49"}, "changes_of_bonds_with_those_moves": {"N#1–N#2": -0.1, "N#1–B#3": -1.66, "N#1–B#4": 1.68}, "direction_of_N#1's_move": "3° from a ⟨110⟩ direction", "isotopes_in_r²SCAN": [{"change": "¹⁵N in place of ¹⁴N at N#1", "wavenumber_cm⁻¹": 1494, "shift_cm⁻¹": -26.3}], "by_method_cm⁻¹": {"r²SCAN": 1520, "HSE06": 1527, "PBEsol": 1495, "RPBE": 1503, "r²SCAN with harder PAW files at 950 eV": 1532}, "methods'_range_as_%_of_their_mean": 2.1}], "light_atoms_in_r²SCAN": [{"atom": "N#1", "neighbours_Å": {"N#2": 1.31, "B#3": 1.387, "B#4": 1.391}, "principal_axes": [{"axis": "0.06 1.00 -0.07", "force_constant_eV/Å²": 84.6, "own_wavenumber_cm⁻¹": 1282, "quartiles_cm⁻¹": [600, 1250, 1670]}, {"axis": "0.70 -0.09 -0.70", "force_constant_eV/Å²": 70.9, "own_wavenumber_cm⁻¹": 1173, "quartiles_cm⁻¹": [500, 1520, 1520]}, {"axis": "0.71 0.01 0.71", "force_constant_eV/Å²": 12.9, "own_wavenumber_cm⁻¹": 501, "quartiles_cm⁻¹": [350, 350, 510]}]}], "bonds_by_method_Å": {"N#1–N#2": {"r²SCAN": 1.31, "HSE06": 1.306, "PBEsol": 1.311, "RPBE": 1.314, "r²SCAN with harder PAW files at 950 eV": 1.31}}, "host_crystal": {"primitive_cell_Å": ["1.8049 -1.8049 0.0000", "-1.8049 0.0000 -1.8049", "1.8049 1.8049 0.0000"], "supercell_matrices": {"96 sites": [[2, -2, 0], [4, 3, 3], [-2, 1, 3]]}}, "run_times": ["r²SCAN relaxation, force constants and local modes, in VASP, in the small cell (97 atoms): 1,064 s on 16 vCPUs (Intel Xeon).", "HSE06 relaxation and displacements, in VASP, in the small cell (97 atoms): 885 s on 16 vCPUs (AMD EPYC).", "PBEsol relaxation and displacements, in VASP, in the small cell (97 atoms): 255 s on 16 vCPUs (AMD EPYC).", "RPBE relaxation and displacements, in VASP, in the small cell (97 atoms): 192 s on 16 vCPUs (AMD EPYC).", "r²SCAN relaxation and displacements, in VASP, in the small cell, with harder PAW files at 950 eV (97 atoms): 850 s on 16 vCPUs (Intel Xeon).", "r²SCAN single point at another spin, in VASP, in the small cell (97 atoms): 93 s on 16 vCPUs (AMD EPYC)."]}